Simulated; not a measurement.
{"material": "Ama2 Sr₂SnS₄(010) on R3m InSe(0001)", "family": "junctions of semiconductors and insulators", "design": {"substrate": "InSe R3m", "film": "Sr2SnS4", "fit": 1}, "method": "One abrupt interface between two stoichiometric slabs in vacuum, at 0 K, with the film strained to the substrate. Indices are on the axes of each space group's standard setting. Each crystal was relaxed beforehand in r²SCAN+rVV10 in VASP. The learned potential PET-MAD ranked its faces and endings, and with D3 chose the arrangement, and but for magnetic metals and some other magnets set the film's thinning and inner displacements and each slab's far face, which DFT holds as they are. r²SCAN+rVV10 in our DFT code (PAW, 480 eV, dipole correction) relaxed up to 6 Å on each side of the interface, and the same atoms of each slab alone, for up to three pairs of endings. The values are those of the pair with the highest work of separation less the cost of its two cuts, which is the potential's less what the bare slabs gain in DFT. Band edges are those of the unstrained bulk crystals in HSE06, plus any spin–orbit shift from r²SCAN in VASP, lined up by the atoms' potentials in each slab's middle, and followed to the interface along any field there.", "check_against_measurements": {"summary": "The valence offsets were compared with published measurements on 103 pairs, whatever face was measured, and the conduction offsets on 40, many of them derived from measured gaps. They were 0.91 and 0.93 eV off (root mean square). Half of the valence offsets were within 0.38 eV, but 19 missed by over 1 eV, and the worst by 3.9 eV. Sorted afterwards, those with a face that is said to be made neutral by a partly filled plane, or with a warning of a field, did no better than predicting no change, and those with a gap of over 6 eV were about 1.2 eV off. The work and the dipole are unchecked. About a fifth of the library was added after this comparison: most of its magnets, ordered alloys and semimetals, every crystal of over 24 atoms, and those with Pr, Nd or a noble gas.", "properties": {"valence offset": {"bar": "missed, with a mean error in a change of 0.92 eV, against a bar of 0.35 and 1.76 for predicting no change", "least_change_taken_as_resolved": "0.95 eV"}, "conduction offset": {"bar": "missed, with a mean error in a change of 0.70 eV, against a bar of 0.35 and 1.42 for predicting no change", "least_change_taken_as_resolved": "0.95 eV"}}}, "known_limit": "Our DFT code often warns that a k-mesh, which is shifted off Γ, lacks the crystal's symmetry. For 107 bulk crystals with that warning, the HSE06 gaps were within 0.1 eV of VASP's. Its effect on the slabs is untested.", "warnings": ["Nothing tests how far the two crystals would react in time, or whether this interface could be grown. Other faces, endings or oxygen contents can give very different values."], "caution": "Some of these results are doubtful; see the notes after them.", "substrate": {"formula": "InSe", "space_group": "R3m", "lattice_lengths_A": [4.022, 4.022, 25.297], "face": "(0001)", "cells_in_the_ending": 1, "outer_planes_before_relaxing": "Se, In at 1.3 Å", "on_the_relaxed_bare_face": "each element's outermost atom lies at a depth of 0.0 Å for Se and 1.3 Å for In", "hse06_gap_eV": 1.12, "r2scan_rvv10_gap_without_spin_orbit_coupling_eV": 0.8, "spin_orbit_coupling_included": true, "bare_ionisation_energy_eV": 5.68, "bare_electron_affinity_eV": 4.55}, "film": {"formula": "Sr2SnS4", "space_group": "Ama2", "lattice_lengths_A": [9.994, 10.327, 7.275], "face": "(010)", "cells_in_the_ending": 1, "outer_planes_before_relaxing": "Sr, S₂ at 0.7 Å, Sr at 2.0 Å, SnS₂ at 2.3 Å (the cut goes through a plane of Sr₂, and leaves it partly filled, with Sr)", "on_the_relaxed_bare_face": "each element's outermost atom lies at a depth of 0.0 Å for Sr, 0.1 Å for S and 1.7 Å for Sn", "note": "The lattice lengths are the unstrained crystal's, and the bare levels the strained film's.", "hse06_gap_eV": 3.59, "r2scan_rvv10_gap_without_spin_orbit_coupling_eV": 3.03, "spin_orbit_coupling_included": true, "bare_ionisation_energy_eV": 5.31, "bare_electron_affinity_eV": 1.72}, "fit": "2 cells of Sr₂SnS₄(010) on 10 of InSe(0001), with [001] along [10-10], in 140.1 Å² and 232 atoms; the film is strained by +0.6% and −4.2% in the plane and +1.6% along its normal", "values": {"valence_offset_eV": 0.22, "conduction_offset_eV": 2.68, "work_of_separation_J_per_m2": 0.24, "shortest_distance_across_A": 3.13, "interface_dipole_eV": -0.15, "alignment": "staggered (type II), with the lower conduction edge in InSe and the higher valence edge in Sr₂SnS₄"}, "standard_errors": {}, "definitions": {"valence_offset_eV": "The film's valence edge less the substrate's.", "conduction_offset_eV": "The film's conduction edge less the substrate's.", "work_of_separation_J_per_m2": "The energy to part the interface into two relaxed slabs, with the film still strained.", "shortest_distance_across_A": "The shortest distance between an atom of the substrate and one of the film.", "interface_dipole_eV": "How far joining raises the film's levels against the substrate's, from where a common vacuum level puts them."}, "search": ["the learned potential PET-MAD, with D3's dispersion, relaxed 32 placings, and has a work of separation of 0.29 J/m² for this one", "InSe ends, before relaxing and in one cell of its face, in Se, In at 1.3 Å", "Sr₂SnS₄ ends, before relaxing and in one cell of its face, in Sr, S₂ at 0.7 Å, Sr at 2.0 Å, SnS₂ at 2.3 Å (the cut goes through a plane of Sr₂, and leaves it partly filled, with Sr)"], "other_endings": [], "bonding": "shortest distance across 3.13 Å (Sr–Se, the film's atom first); contacts within 1.17 times their covalent radii and 0.7 Å of both atoms' shortest: Sr–Se 2.1 per nm² at 3.13–3.47 Å", "structure": {"cell_A": [[0.0, 6.966, 0.0], [-20.11, 0.0, 0.0], [0.0, 0.0, 60.48]], "symbols": "Se In In Se Se In In Se Se In In Se Se In In Se Se In In Se Se In In Se Se In In Se Se In In Se Se In In Se Se In In Se Se In In Se Se In In Se Se In In Se Se In In Se Se In In Se Se In In Se Se In In Se Se In In Se Se In In Se Se In In Se Se In In Se Se In In Se Se In In Se Se In In Se Se In In Se Se In In Se Se In In Se Se In In Se Se In In Se Se In In Se Sr S S Sr Sn S S S S Sn Sr S S Sr Sr S S Sr Sn S S S S Sn Sr S S Sr Sr S S Sr Sn S S S S Sn Sr S S Sr Sr S S Sr Sn S S S S Sn Sr S S Sr Sr S S Sr Sn S S S S Sn Sr S S Sr Sr S S Sr Sn S S S S Sn Sr S S Sr Sr S S Sr Sn S S S S Sn Sr S S Sr Sr S S Sr Sn S S S S Sn Sr S S Sr", "substrate_atoms": 120, "positions_from_the_learned_potential_A": [[-14.07, 3.49, 7.8], [-16.08, 2.33, 9.07], [-16.09, 2.32, 11.87], [-12.07, 0.0, 13.14], [-16.09, 2.32, 16.24], [-14.08, 1.16, 17.51], [-14.08, 1.16, 20.3], [-16.09, 2.32, 21.57], [-14.08, 1.16, 24.67], [-16.09, 6.96, 25.94], [-18.13, 3.45, 28.75], [-14.07, 1.16, 29.81], [-16.08, 0.01, 7.8], [-18.09, 5.81, 9.07], [-18.1, 5.81, 11.87], [-14.08, 3.48, 13.14], [-18.1, 5.81, 16.24], [-16.09, 4.64, 17.51], [-16.09, 4.64, 20.3], [-18.1, 5.81, 21.57], [-16.09, 4.64, 24.67], [-18.1, 3.49, 25.95], [-20.08, 6.89, 28.73], [-16.11, 4.61, 30.05], [-10.05, 3.49, 7.8], [-12.06, 2.33, 9.07], [-12.07, 2.32, 11.87], [-8.04, 0.0, 13.14], [-12.07, 2.32, 16.24], [-10.06, 1.16, 17.51], [-10.06, 1.16, 20.3], [-12.07, 2.32, 21.57], [-10.06, 1.16, 24.67], [-12.06, 6.96, 25.92], [-14.06, 3.59, 28.71], [-10.04, 1.12, 30.08], [-12.06, 0.01, 7.8], [-14.07, 5.81, 9.07], [-14.08, 5.81, 11.87], [-10.06, 3.48, 13.14], [-14.08, 5.81, 16.24], [-12.07, 4.64, 17.51], [-12.07, 4.64, 20.3], [-14.08, 5.81, 21.57], [-12.07, 4.64, 24.67], [-14.08, 3.49, 25.92], [-16.19, 6.93, 28.73], [-12.06, 4.66, 30.07], [-6.03, 3.49, 7.8], [-8.04, 2.33, 9.07], [-8.04, 2.32, 11.87], [-4.02, 0.0, 13.14], [-8.04, 2.32, 16.24], [-6.03, 1.16, 17.51], [-6.03, 1.16, 20.3], [-8.04, 2.32, 21.57], [-6.03, 1.16, 24.67], [-8.05, 6.96, 25.96], [-10.04, 3.45, 28.8], [-5.96, 1.18, 29.91], [-8.04, 0.01, 7.8], [-10.05, 5.81, 9.07], [-10.06, 5.81, 11.87], [-6.03, 3.48, 13.14], [-10.06, 5.81, 16.24], [-8.04, 4.64, 17.51], [-8.04, 4.64, 20.3], [-10.06, 5.81, 21.57], [-8.04, 4.64, 24.67], [-10.05, 3.48, 25.97], [-11.96, 6.91, 28.7], [-8.02, 4.61, 30.09], [-2.01, 3.49, 7.8], [-4.02, 2.33, 9.07], [-4.02, 2.32, 11.87], [-0.0, 0.0, 13.14], [-4.02, 2.32, 16.24], [-2.01, 1.16, 17.51], [-2.01, 1.16, 20.3], [-4.02, 2.32, 21.57], [-2.01, 1.16, 24.67], [-4.02, 6.96, 25.88], [-6.02, 3.54, 28.71], [-2.04, 1.1, 29.94], [-4.02, 0.01, 7.8], [-6.03, 5.81, 9.07], [-6.03, 5.81, 11.87], [-2.01, 3.48, 13.14], [-6.03, 5.81, 16.24], [-4.02, 4.64, 17.51], [-4.02, 4.64, 20.3], [-6.03, 5.81, 21.57], [-4.02, 4.64, 24.67], [-6.03, 3.49, 25.93], [-8.06, 6.92, 28.78], [-4.02, 4.66, 30.06], [-18.09, 3.49, 7.8], [-20.11, 2.33, 9.07], [-0.0, 2.32, 11.87], [-16.09, 0.0, 13.14], [-0.0, 2.32, 16.24], [-18.1, 1.16, 17.51], [-18.1, 1.16, 20.3], [0.0, 2.32, 21.57], [-18.1, 1.16, 24.67], [-0.0, 6.96, 25.94], [-1.99, 3.5, 28.78], [-18.14, 1.15, 30.05], [-20.11, 0.01, 7.8], [-2.01, 5.81, 9.07], [-2.01, 5.81, 11.87], [-18.1, 3.48, 13.14], [-2.01, 5.81, 16.24], [-20.11, 4.64, 17.51], [0.0, 4.64, 20.3], [-2.01, 5.81, 21.57], [-0.0, 4.64, 24.67], [-2.01, 3.49, 25.96], [-4.01, 6.91, 28.63], [-20.1, 4.63, 30.09], [-8.92, 0.92, 52.68], [-6.47, 2.39, 52.57], [-1.59, 0.03, 52.63], [-1.79, 4.48, 51.18], [-6.49, 4.12, 50.96], [-8.3, 5.72, 50.92], [-4.52, 5.48, 50.93], [-19.85, 2.48, 50.45], [-3.53, 2.31, 50.13], [-1.62, 0.97, 50.39], [-6.07, 0.71, 50.01], [-6.63, 3.16, 48.74], [-1.5, 6.21, 48.73], [-9.05, 4.57, 48.04], [-4.06, 4.42, 47.96], [-6.51, 6.17, 47.38], [-1.49, 3.27, 47.27], [-1.47, 0.79, 46.01], [-6.51, 0.88, 45.7], [-8.47, 2.25, 45.66], [-4.54, 2.23, 45.66], [-19.62, 5.72, 45.14], [-3.44, 5.73, 45.14], [-1.48, 4.36, 45.11], [-6.49, 4.27, 44.79], [-6.51, 6.75, 43.53], [-1.48, 2.69, 43.42], [-9.03, 1.04, 42.78], [-4.0, 1.04, 42.78], [-6.51, 2.69, 42.13], [-1.49, 6.75, 42.03], [-1.47, 4.27, 40.76], [-6.51, 4.36, 40.45], [-8.47, 5.73, 40.41], [-4.54, 5.72, 40.42], [-19.62, 2.24, 39.89], [-3.44, 2.25, 39.9], [-1.48, 0.88, 39.86], [-6.49, 0.79, 39.55], [-6.51, 3.27, 38.28], [-1.48, 6.18, 38.17], [-9.08, 4.44, 37.57], [-4.04, 4.6, 37.47], [-6.54, 6.21, 36.86], [-1.61, 3.22, 36.81], [-1.13, 0.77, 35.49], [-6.63, 0.99, 35.22], [-8.54, 2.34, 35.46], [-4.76, 2.48, 35.07], [-19.64, 5.56, 34.59], [-3.33, 5.8, 34.61], [-1.5, 4.2, 34.59], [-6.82, 4.46, 34.27], [-6.7, 0.06, 33.0], [-1.51, 2.47, 32.98], [-3.97, 0.95, 32.68], [-18.98, 0.92, 52.68], [-16.52, 2.39, 52.57], [-11.64, 0.03, 52.63], [-11.84, 4.48, 51.18], [-16.54, 4.12, 50.96], [-18.36, 5.72, 50.92], [-14.58, 5.48, 50.93], [-9.8, 2.48, 50.45], [-13.59, 2.31, 50.13], [-11.68, 0.97, 50.39], [-16.13, 0.71, 50.01], [-16.68, 3.16, 48.74], [-11.56, 6.21, 48.73], [-19.1, 4.57, 48.04], [-14.12, 4.42, 47.96], [-16.57, 6.17, 47.38], [-11.54, 3.27, 47.27], [-11.52, 0.79, 46.01], [-16.57, 0.88, 45.7], [-18.53, 2.25, 45.66], [-14.59, 2.23, 45.66], [-9.57, 5.72, 45.14], [-13.5, 5.73, 45.14], [-11.54, 4.36, 45.11], [-16.54, 4.27, 44.79], [-16.57, 6.75, 43.53], [-11.54, 2.69, 43.42], [-19.08, 1.04, 42.78], [-14.05, 1.04, 42.78], [-16.57, 2.69, 42.13], [-11.54, 6.75, 42.03], [-11.52, 4.27, 40.76], [-16.57, 4.36, 40.45], [-18.53, 5.73, 40.41], [-14.59, 5.72, 40.42], [-9.57, 2.24, 39.89], [-13.5, 2.25, 39.9], [-11.54, 0.88, 39.86], [-16.54, 0.79, 39.55], [-16.57, 3.27, 38.28], [-11.54, 6.18, 38.17], [-19.13, 4.46, 37.55], [-14.1, 4.59, 37.48], [-16.61, 6.23, 36.83], [-11.66, 3.18, 36.84], [-11.07, 0.73, 35.55], [-16.72, 1.02, 35.21], [-18.64, 2.35, 35.4], [-14.86, 2.56, 35.14], [-9.55, 5.5, 34.6], [-13.32, 5.76, 34.69], [-11.52, 4.15, 34.62], [-16.92, 4.49, 34.23], [-16.67, 0.1, 32.98], [-11.46, 2.41, 33.03], [-13.94, 0.96, 32.9]], "relaxed_positions_A": [[-14.07, 3.49, 7.8], [-16.08, 2.33, 9.07], [-16.09, 2.32, 11.87], [-12.07, 0.0, 13.14], [-16.09, 2.32, 16.24], [-14.08, 1.16, 17.51], [-14.08, 1.16, 20.3], [-16.09, 2.32, 21.57], [-14.08, 1.16, 24.67], [-16.1, 6.96, 25.94], [-18.13, 3.46, 28.74], [-14.07, 1.17, 29.79], [-16.08, 0.01, 7.8], [-18.09, 5.81, 9.07], [-18.1, 5.81, 11.87], [-14.08, 3.48, 13.14], [-18.1, 5.81, 16.24], [-16.09, 4.64, 17.51], [-16.09, 4.64, 20.3], [-18.1, 5.81, 21.57], [-16.09, 4.64, 24.67], [-18.1, 3.49, 25.95], [-20.08, 6.91, 28.73], [-16.1, 4.63, 30.03], [-10.05, 3.49, 7.8], [-12.06, 2.33, 9.07], [-12.07, 2.32, 11.87], [-8.04, 0.0, 13.14], [-12.07, 2.32, 16.24], [-10.06, 1.16, 17.51], [-10.06, 1.16, 20.3], [-12.07, 2.32, 21.57], [-10.06, 1.16, 24.67], [-12.06, 6.97, 25.92], [-14.06, 3.59, 28.7], [-10.03, 1.14, 30.07], [-12.06, 0.01, 7.8], [-14.07, 5.81, 9.07], [-14.08, 5.81, 11.87], [-10.06, 3.48, 13.14], [-14.08, 5.81, 16.24], [-12.07, 4.64, 17.51], [-12.07, 4.64, 20.3], [-14.08, 5.81, 21.57], [-12.07, 4.64, 24.67], [-14.08, 3.49, 25.93], [-16.19, 6.94, 28.74], [-12.06, 4.67, 30.05], [-6.03, 3.49, 7.8], [-8.04, 2.33, 9.07], [-8.04, 2.32, 11.87], [-4.02, 0.0, 13.14], [-8.04, 2.32, 16.24], [-6.03, 1.16, 17.51], [-6.03, 1.16, 20.3], [-8.04, 2.32, 21.57], [-6.03, 1.16, 24.67], [-8.04, 6.96, 25.96], [-10.05, 3.46, 28.79], [-5.97, 1.19, 29.9], [-8.04, 0.01, 7.8], [-10.05, 5.81, 9.07], [-10.06, 5.81, 11.87], [-6.03, 3.48, 13.14], [-10.06, 5.81, 16.24], [-8.04, 4.64, 17.51], [-8.04, 4.64, 20.3], [-10.06, 5.81, 21.57], [-8.04, 4.64, 24.67], [-10.06, 3.48, 25.97], [-11.96, 6.93, 28.69], [-8.02, 4.63, 30.05], [-2.01, 3.49, 7.8], [-4.02, 2.33, 9.07], [-4.02, 2.32, 11.87], [0.0, 0.0, 13.14], [-4.02, 2.32, 16.24], [-2.01, 1.16, 17.51], [-2.01, 1.16, 20.3], [-4.02, 2.32, 21.57], [-2.01, 1.16, 24.67], [-4.02, 6.96, 25.88], [-6.03, 3.54, 28.7], [-2.04, 1.11, 29.91], [-4.02, 0.01, 7.8], [-6.03, 5.81, 9.07], [-6.03, 5.81, 11.87], [-2.01, 3.48, 13.14], [-6.03, 5.81, 16.24], [-4.02, 4.64, 17.51], [-4.02, 4.64, 20.3], [-6.03, 5.81, 21.57], [-4.02, 4.64, 24.67], [-6.03, 3.49, 25.92], [-8.06, 6.95, 28.77], [-4.03, 4.67, 30.03], [-18.09, 3.49, 7.8], [-20.11, 2.33, 9.07], [0.0, 2.32, 11.87], [-16.09, 0.0, 13.14], [0.0, 2.32, 16.24], [-18.1, 1.16, 17.51], [-18.1, 1.16, 20.3], [0.0, 2.32, 21.57], [-18.1, 1.16, 24.67], [0.0, 6.96, 25.94], [-2.0, 3.51, 28.78], [-18.14, 1.17, 30.04], [-20.11, 0.01, 7.8], [-2.01, 5.81, 9.07], [-2.01, 5.81, 11.87], [-18.1, 3.48, 13.14], [-2.01, 5.81, 16.24], [-20.11, 4.64, 17.51], [0.0, 4.64, 20.3], [-2.01, 5.81, 21.57], [0.0, 4.64, 24.67], [-2.01, 3.49, 25.97], [-4.02, 6.93, 28.62], [-20.1, 4.63, 30.07], [-8.93, 0.95, 52.69], [-6.48, 2.41, 52.58], [-1.6, 0.05, 52.64], [-1.8, 4.51, 51.19], [-6.5, 4.14, 50.97], [-8.31, 5.75, 50.92], [-4.54, 5.51, 50.93], [-19.87, 2.5, 50.45], [-3.54, 2.33, 50.14], [-1.63, 0.99, 50.4], [-6.08, 0.73, 50.02], [-6.64, 3.19, 48.75], [-1.51, 6.23, 48.73], [-9.06, 4.59, 48.05], [-4.07, 4.45, 47.97], [-6.52, 6.2, 47.39], [-1.5, 3.29, 47.28], [-1.48, 0.81, 46.01], [-6.52, 0.9, 45.7], [-8.48, 2.27, 45.67], [-4.55, 2.25, 45.67], [-19.63, 5.74, 45.14], [-3.46, 5.75, 45.15], [-1.5, 4.39, 45.11], [-6.5, 4.29, 44.8], [-6.53, 6.77, 43.54], [-1.5, 2.71, 43.43], [-9.04, 1.07, 42.78], [-4.01, 1.07, 42.79], [-6.52, 2.71, 42.14], [-1.5, 6.77, 42.03], [-1.48, 4.29, 40.77], [-6.52, 4.39, 40.46], [-8.48, 5.76, 40.42], [-4.55, 5.74, 40.42], [-19.63, 2.26, 39.9], [-3.46, 2.27, 39.9], [-1.5, 0.9, 39.87], [-6.5, 0.81, 39.55], [-6.53, 3.29, 38.29], [-1.5, 6.2, 38.18], [-9.09, 4.46, 37.59], [-4.03, 4.6, 37.52], [-6.54, 6.22, 36.85], [-1.61, 3.22, 36.79], [-1.13, 0.76, 35.49], [-6.65, 0.99, 35.19], [-8.55, 2.34, 35.44], [-4.75, 2.46, 35.07], [-19.65, 5.56, 34.55], [-3.34, 5.77, 34.61], [-1.5, 4.19, 34.57], [-6.78, 4.48, 34.36], [-6.7, 0.03, 32.98], [-1.52, 2.48, 32.94], [-3.96, 0.92, 32.72], [-18.99, 0.95, 52.69], [-16.54, 2.41, 52.58], [-11.65, 0.05, 52.64], [-11.86, 4.51, 51.19], [-16.55, 4.14, 50.97], [-18.37, 5.75, 50.92], [-14.59, 5.51, 50.93], [-9.81, 2.5, 50.45], [-13.6, 2.33, 50.14], [-11.69, 0.99, 50.4], [-16.14, 0.73, 50.02], [-16.7, 3.19, 48.75], [-11.57, 6.23, 48.73], [-19.12, 4.59, 48.05], [-14.13, 4.45, 47.97], [-16.58, 6.2, 47.39], [-11.55, 3.29, 47.28], [-11.53, 0.81, 46.01], [-16.58, 0.9, 45.7], [-18.54, 2.27, 45.67], [-14.6, 2.25, 45.67], [-9.58, 5.74, 45.14], [-13.51, 5.75, 45.15], [-11.55, 4.39, 45.11], [-16.56, 4.29, 44.8], [-16.58, 6.77, 43.54], [-11.55, 2.71, 43.43], [-19.09, 1.07, 42.78], [-14.07, 1.07, 42.79], [-16.58, 2.71, 42.14], [-11.55, 6.77, 42.03], [-11.53, 4.29, 40.77], [-16.58, 4.39, 40.46], [-18.54, 5.76, 40.42], [-14.6, 5.74, 40.42], [-9.58, 2.26, 39.9], [-13.51, 2.27, 39.9], [-11.55, 0.9, 39.87], [-16.56, 0.81, 39.55], [-16.58, 3.29, 38.29], [-11.55, 6.2, 38.18], [-19.15, 4.48, 37.58], [-14.09, 4.59, 37.51], [-16.62, 6.24, 36.82], [-11.66, 3.18, 36.81], [-11.07, 0.72, 35.54], [-16.74, 1.03, 35.19], [-18.66, 2.37, 35.4], [-14.86, 2.53, 35.13], [-9.55, 5.5, 34.55], [-13.34, 5.73, 34.67], [-11.51, 4.14, 34.6], [-16.9, 4.51, 34.32], [-16.69, 0.09, 32.96], [-11.5, 2.42, 32.98], [-13.96, 0.94, 32.92]], "largest_force_eV_per_A": 0.021}, "notes_on_the_results": {"warnings": ["Sr₂SnS₄'s bare levels, and so the dipole, are those of its partly filled plane, and may be far from a real surface's. So may the line-up, where the crystals hardly bond."]}, "run_times": ["structure search with the learned potential PET-MAD and D3 (232 atoms): 453 s on 16 vCPUs (AMD EPYC).", "r²SCAN+rVV10 potentials and edges of a bulk crystal in our DFT code, 2 runs (4 to 14 atoms): 8 to 10 s each on 16 vCPUs (AMD EPYC, Intel Xeon).", "HSE06 band edges of a bulk crystal in our DFT code, 2 runs (4 to 14 atoms): 13 to 14 s each on 16 vCPUs (AMD EPYC).", "r²SCAN+rVV10 relaxation of a slab in our DFT code, 3 runs (112 to 232 atoms): 83 to 1,294 s each on 16 vCPUs (AMD EPYC, Intel Xeon).", "r²SCAN+rVV10 single point of a slab in our DFT code (232 atoms): 422 s on 60 vCPUs (Intel Xeon).", "r²SCAN+rVV10 single point of a slab in our DFT code, 2 runs (112 to 120 atoms): 91 to 195 s each on 16 vCPUs (AMD EPYC)."]}